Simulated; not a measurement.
{"series": "Thermal ALD from Ir(MeCp)(chd) and NH3", "what_changes": "the film or its face", "about": "These values are gathered from the members' own records, and the series may have further members that aren't given here. A pair of members is compared in the methods that have both. The methods disagree on it if two put it in opposite orders, each by more than any stated margin, and it's otherwise too close to tell if one is within that margin. Signs are counted likewise. A percentage is null where the mean size is within the margin. Agreement between methods doesn't show that they're right.", "quantities": [{"quantity": "the lowest temperature at which the film grows, limited or not, in K", "methods_and_checks": ["Our own mean-field simulations of thermal ALD on one face of the film, every 25 °C from 50 to 650 °C, with rate constants from plane-wave DFT: rev-vdW-DF2's structures and vibrations, and each functional's single points. The model has only the film's own surface and buries free carbon only where a quantity says so, so it can miss the decomposition that ends a real window. It assumes that by-products never return, so that an uphill cycle can run, that a dose of Si or B limits itself, and that just one layer of a compound film can react in a cycle, and mixes freely. It also assumes that H and a co-reactant's own species don't crowd the precursor's, though in DFT's layers they do. Many windows rest on that, so a note gives rev-vdW-DF2's value with shared crowding where it differs. Each cycle has its own list of steps, whose choice can change a carbon-bearing precursor's growth hundreds of times, and decide whether there is any. A full layer can jam, since a step's products need their whole size in it, which can give a false lack of growth. Growth counts as the film's where it's near its composition, the precursor doesn't go on depositing with its residues, and no one foreign solid stays favoured, with over one atom a nm² of its foreign elements on the face, through all the doses (in unlimited growth, the precursor's) of the last cycle, or of most of the last ones where they swing. One usually is after some dose, so a real film may be impure. Growth doesn't count as self-limited where a longer dose of the precursor, or of a co-reactant with Al or Zn, was found to raise the deposit steeply, to several layers. All four functionals put every checked deposition from a halide, a carbonyl or RuO4 too far uphill, by about half of its enthalpy's mean size, so a lack of growth, or etching, may be false even where they agree. This model missed our pass mark against published processes (70% of each outcome right, and temperatures within 50 K, better than guessing their median and 75% in order). So did an earlier version, whose cases guided its changes. It ran at its own doses, on flat faces, and is fitted to no case, but wasn't built blind to any. Growth counted, self-limited or not, at any temperature that the paper tried, unless one foreign solid stayed favoured. The figures are rev-vdW-DF2's. Its new cases are too few for a pass. Of 6 processes that grew the metal, it grew it in 3, but all of those are just old cases with one more dose. In 6 that grew an oxide or a nitride, it grew no metal, but nothing else either. For 7 precursors, its temperatures of decomposition were a mean 219 K from the published ones (42% of the absolute temperature; +162 K with its sign), or 120 K (23%; +40 K) if their carbon can become graphite, against 85 K for guessing their median. Many of the published ones are only upper bounds, and one is disputed. On the old cases, which are no test of the changes, it grew the metal in 19 of the 24 that did (RPBE in 4, and rev-vdW-DF2 in 2 if every adsorbate crowds every other), and wrongly in 3 of the 11 that didn't. It was off by 78 K (16%; +58 K) in 18 lowest reported temperatures of growth, against 47 K for guessing, and by 267 K (50%; +255 K) in 8 of decomposition, or 126 K (24%; +37 K) with graphite, against 86 K. Temperatures outside 50 to 650 °C count as those ends, and without graphite 9 of the 15 precursors didn't decompose below 650 °C. Most of the processes that grew the metal burn the ligands of Ru, Rh or Ir, and none confirms the model's growth from a chloride, or of a silicide or an aluminide. The model also missed our pass mark on published processes for Co, Cu, Ni, Pt, W and four nitrides, with no silicide or aluminide among them. They were listed beforehand, but the model was then changed after runs on closely related cycles, and a few weren't calculated. In rev-vdW-DF2 it grew the metal in 13 of 15 that did (7 if every adsorbate crowds every other, and 4 in RPBE), though two of those were only a Cu precursor's own decomposition. The count stayed at 13 until more of nitrogen's steps were added, which made it 14, but that came after these results had been seen, so the gain is no test. It grew the metal in just 2 of 12 more that had been set aside as poorer tests. It grew a conducting nitride in 2 of 10 that did, and only from 450 °C. Of 28 that gave an oxide, another nitride or nothing, it wrongly grew the conductor in 11 (4 with that crowding), and nothing in 14. With O₂ or O₃ as the only co-reactant, all 12 processes of Co, Cu, Ni and W really gave oxides, but it gave the metal in 7. It was off by a mean 122 K (23% of the absolute temperature; +89 K with its sign) in 11 lowest reported temperatures of growth, most of all on the nitrides, against 79 K for guessing their median. In 11 temperatures of decomposition, many only bounds and none on Cu or Ni, it was off by 264 K (51%; +264 K), or 135 K (26%; +84 K) with graphite, against 66 K. Those figures count as 650 °C the 2 that didn't grow below that, and the 7 that didn't decompose (1 with graphite)."], "members": [{"member": "Ir(100)", "note": "With shared crowding, none. How much of it would form wasn't calculated. At 400 °C rev-vdW-DF2 favours solid C after Ir(MeCp)(chd), by 0.93 eV an atom. The model keeps such atoms on top, for another dose to remove, so a real film may be less pure, or that solid. As the precursor lands, a ligand already lets go of much of its hold on the metal, so its binding includes that, and its first barriers aren't those of the whole molecule. Whether a search finds such a form is partly chance, and can make similar precursors' binding differ by over 2 eV. The precursor's carbon has no sink in the model's main runs, so any that stays shuts the face, and limits the growth by assumption. A lack of deposition by the precursor alone, or a window's upper end, is therefore no sign that it's stable. In the other limit, if its carbon can also become graphite with no barrier, which may be too easy, the precursor alone first goes on depositing at 325 °C in rev-vdW-DF2. At 350 to 375 °C in rev-vdW-DF2 the cycles don't settle, but swing, and their mean is given. Such swings need the model's uniform layer, and may not be real.", "rev-vdW-DF2": 648.0, "r²SCAN+rVV10": 673.0, "optB88-vdW": 648.0, "RPBE": 748.0}, {"member": "Ir(111)", "note": "None up to 923 K in RPBE. With shared crowding, 773 K. How much of it would form wasn't calculated. At 400 °C rev-vdW-DF2 favours solid C after Ir(MeCp)(chd), by 0.67 eV an atom. The model keeps such atoms on top, for another dose to remove, so a real film may be less pure, or that solid. The precursor's carbon has no sink in the model's main runs, so any that stays shuts the face, and limits the growth by assumption. A lack of deposition by the precursor alone, or a window's upper end, is therefore no sign that it's stable. In the other limit, if its carbon can also become graphite with no barrier, which may be too easy, the precursor alone first goes on depositing at 425 °C in rev-vdW-DF2.", "rev-vdW-DF2": 673.0, "r²SCAN+rVV10": 673.0, "optB88-vdW": 673.0}, {"member": "Ir(211)", "note": "With shared crowding, none. How much of it would form wasn't calculated. At 375 °C rev-vdW-DF2 favours solid C after Ir(MeCp)(chd), by 0.78 eV an atom. The model keeps such atoms on top, for another dose to remove, so a real film may be less pure, or that solid. At 575 °C in r²SCAN+rVV10 the deposit rises in step with the precursor's dose, though the precursor alone deposits almost nothing. That run has only the shared steps, and may crowd the precursor's own O, N or Si differently, so either result may be false. In the model all sites are alike, and each fragment and top has the best place that was found, so on this face every site can act as the step's edge, and the terraces have no paths of their own. As the precursor lands, a ligand already lets go of much of its hold on the metal, so its binding includes that, and its first barriers aren't those of the whole molecule. Whether a search finds such a form is partly chance, and can make similar precursors' binding differ by over 2 eV. The precursor's carbon has no sink in the model's main runs, so any that stays shuts the face, and limits the growth by assumption. A lack of deposition by the precursor alone, or a window's upper end, is therefore no sign that it's stable. In the other limit, if its carbon can also become graphite with no barrier, which may be too easy, the precursor alone first goes on depositing at 75 °C in rev-vdW-DF2. Only thresholds tell the two apart, so it may still rise in step with the dose."}]}, {"quantity": "the lowest temperature at which the precursor by itself goes on depositing its metal, or a carbide, nitride, oxide or phosphide of it, in K", "methods_and_checks": ["Our own mean-field simulations of thermal ALD on one face of the film, every 25 °C from 50 to 650 °C, with rate constants from plane-wave DFT: rev-vdW-DF2's structures and vibrations, and each functional's single points. The model has only the film's own surface and buries free carbon only where a quantity says so, so it can miss the decomposition that ends a real window. It assumes that by-products never return, so that an uphill cycle can run, that a dose of Si or B limits itself, and that just one layer of a compound film can react in a cycle, and mixes freely. It also assumes that H and a co-reactant's own species don't crowd the precursor's, though in DFT's layers they do. Many windows rest on that, so a note gives rev-vdW-DF2's value with shared crowding where it differs. Each cycle has its own list of steps, whose choice can change a carbon-bearing precursor's growth hundreds of times, and decide whether there is any. A full layer can jam, since a step's products need their whole size in it, which can give a false lack of growth. Growth counts as the film's where it's near its composition, the precursor doesn't go on depositing with its residues, and no one foreign solid stays favoured, with over one atom a nm² of its foreign elements on the face, through all the doses (in unlimited growth, the precursor's) of the last cycle, or of most of the last ones where they swing. One usually is after some dose, so a real film may be impure. Growth doesn't count as self-limited where a longer dose of the precursor, or of a co-reactant with Al or Zn, was found to raise the deposit steeply, to several layers. All four functionals put every checked deposition from a halide, a carbonyl or RuO4 too far uphill, by about half of its enthalpy's mean size, so a lack of growth, or etching, may be false even where they agree. This model missed our pass mark against published processes (70% of each outcome right, and temperatures within 50 K, better than guessing their median and 75% in order). So did an earlier version, whose cases guided its changes. It ran at its own doses, on flat faces, and is fitted to no case, but wasn't built blind to any. Growth counted, self-limited or not, at any temperature that the paper tried, unless one foreign solid stayed favoured. The figures are rev-vdW-DF2's. Its new cases are too few for a pass. Of 6 processes that grew the metal, it grew it in 3, but all of those are just old cases with one more dose. In 6 that grew an oxide or a nitride, it grew no metal, but nothing else either. For 7 precursors, its temperatures of decomposition were a mean 219 K from the published ones (42% of the absolute temperature; +162 K with its sign), or 120 K (23%; +40 K) if their carbon can become graphite, against 85 K for guessing their median. Many of the published ones are only upper bounds, and one is disputed. On the old cases, which are no test of the changes, it grew the metal in 19 of the 24 that did (RPBE in 4, and rev-vdW-DF2 in 2 if every adsorbate crowds every other), and wrongly in 3 of the 11 that didn't. It was off by 78 K (16%; +58 K) in 18 lowest reported temperatures of growth, against 47 K for guessing, and by 267 K (50%; +255 K) in 8 of decomposition, or 126 K (24%; +37 K) with graphite, against 86 K. Temperatures outside 50 to 650 °C count as those ends, and without graphite 9 of the 15 precursors didn't decompose below 650 °C. Most of the processes that grew the metal burn the ligands of Ru, Rh or Ir, and none confirms the model's growth from a chloride, or of a silicide or an aluminide. The model also missed our pass mark on published processes for Co, Cu, Ni, Pt, W and four nitrides, with no silicide or aluminide among them. They were listed beforehand, but the model was then changed after runs on closely related cycles, and a few weren't calculated. In rev-vdW-DF2 it grew the metal in 13 of 15 that did (7 if every adsorbate crowds every other, and 4 in RPBE), though two of those were only a Cu precursor's own decomposition. The count stayed at 13 until more of nitrogen's steps were added, which made it 14, but that came after these results had been seen, so the gain is no test. It grew the metal in just 2 of 12 more that had been set aside as poorer tests. It grew a conducting nitride in 2 of 10 that did, and only from 450 °C. Of 28 that gave an oxide, another nitride or nothing, it wrongly grew the conductor in 11 (4 with that crowding), and nothing in 14. With O₂ or O₃ as the only co-reactant, all 12 processes of Co, Cu, Ni and W really gave oxides, but it gave the metal in 7. It was off by a mean 122 K (23% of the absolute temperature; +89 K with its sign) in 11 lowest reported temperatures of growth, most of all on the nitrides, against 79 K for guessing their median. In 11 temperatures of decomposition, many only bounds and none on Cu or Ni, it was off by 264 K (51%; +264 K), or 135 K (26%; +84 K) with graphite, against 66 K. Those figures count as 650 °C the 2 that didn't grow below that, and the 7 that didn't decompose (1 with graphite)."], "members": [{"member": "Ir(100)", "note": "No temperature can be given in rev-vdW-DF2, r²SCAN+rVV10 and RPBE. With shared crowding, 898 K. As the precursor lands, a ligand already lets go of much of its hold on the metal, so its binding includes that, and its first barriers aren't those of the whole molecule. Whether a search finds such a form is partly chance, and can make similar precursors' binding differ by over 2 eV. The precursor's carbon has no sink in the model's main runs, so any that stays shuts the face, and limits the growth by assumption. A lack of deposition by the precursor alone, or a window's upper end, is therefore no sign that it's stable. In the other limit, if its carbon can also become graphite with no barrier, which may be too easy, the precursor alone first goes on depositing at 325 °C in rev-vdW-DF2.", "optB88-vdW": 798.0}, {"member": "Ir(111)", "note": "No temperature can be given in rev-vdW-DF2, r²SCAN+rVV10, optB88-vdW and RPBE. The precursor's carbon has no sink in the model's main runs, so any that stays shuts the face, and limits the growth by assumption. A lack of deposition by the precursor alone, or a window's upper end, is therefore no sign that it's stable. In the other limit, if its carbon can also become graphite with no barrier, which may be too easy, the precursor alone first goes on depositing at 425 °C in rev-vdW-DF2."}, {"member": "Ir(211)", "note": "No temperature can be given in RPBE. At 575 °C in r²SCAN+rVV10 the deposit rises in step with the precursor's dose, though the precursor alone deposits almost nothing. That run has only the shared steps, and may crowd the precursor's own O, N or Si differently, so either result may be false. In the model all sites are alike, and each fragment and top has the best place that was found, so on this face every site can act as the step's edge, and the terraces have no paths of their own. As the precursor lands, a ligand already lets go of much of its hold on the metal, so its binding includes that, and its first barriers aren't those of the whole molecule. Whether a search finds such a form is partly chance, and can make similar precursors' binding differ by over 2 eV. The precursor's carbon has no sink in the model's main runs, so any that stays shuts the face, and limits the growth by assumption. A lack of deposition by the precursor alone, or a window's upper end, is therefore no sign that it's stable. In the other limit, if its carbon can also become graphite with no barrier, which may be too easy, the precursor alone first goes on depositing at 75 °C in rev-vdW-DF2.", "rev-vdW-DF2": 348.0, "r²SCAN+rVV10": 373.0, "optB88-vdW": 348.0}]}, {"quantity": "the lowest temperature at which one dose of the precursor by itself leaves a C atom a nm² in broken ligands, in K", "methods_and_checks": ["Our own mean-field simulations of thermal ALD on one face of the film, every 25 °C from 50 to 650 °C, with rate constants from plane-wave DFT: rev-vdW-DF2's structures and vibrations, and each functional's single points. The model has only the film's own surface and buries free carbon only where a quantity says so, so it can miss the decomposition that ends a real window. It assumes that by-products never return, so that an uphill cycle can run, that a dose of Si or B limits itself, and that just one layer of a compound film can react in a cycle, and mixes freely. It also assumes that H and a co-reactant's own species don't crowd the precursor's, though in DFT's layers they do. Many windows rest on that, so a note gives rev-vdW-DF2's value with shared crowding where it differs. Each cycle has its own list of steps, whose choice can change a carbon-bearing precursor's growth hundreds of times, and decide whether there is any. A full layer can jam, since a step's products need their whole size in it, which can give a false lack of growth. Growth counts as the film's where it's near its composition, the precursor doesn't go on depositing with its residues, and no one foreign solid stays favoured, with over one atom a nm² of its foreign elements on the face, through all the doses (in unlimited growth, the precursor's) of the last cycle, or of most of the last ones where they swing. One usually is after some dose, so a real film may be impure. Growth doesn't count as self-limited where a longer dose of the precursor, or of a co-reactant with Al or Zn, was found to raise the deposit steeply, to several layers. All four functionals put every checked deposition from a halide, a carbonyl or RuO4 too far uphill, by about half of its enthalpy's mean size, so a lack of growth, or etching, may be false even where they agree. This model missed our pass mark against published processes (70% of each outcome right, and temperatures within 50 K, better than guessing their median and 75% in order). So did an earlier version, whose cases guided its changes. It ran at its own doses, on flat faces, and is fitted to no case, but wasn't built blind to any. Growth counted, self-limited or not, at any temperature that the paper tried, unless one foreign solid stayed favoured. The figures are rev-vdW-DF2's. Its new cases are too few for a pass. Of 6 processes that grew the metal, it grew it in 3, but all of those are just old cases with one more dose. In 6 that grew an oxide or a nitride, it grew no metal, but nothing else either. For 7 precursors, its temperatures of decomposition were a mean 219 K from the published ones (42% of the absolute temperature; +162 K with its sign), or 120 K (23%; +40 K) if their carbon can become graphite, against 85 K for guessing their median. Many of the published ones are only upper bounds, and one is disputed. On the old cases, which are no test of the changes, it grew the metal in 19 of the 24 that did (RPBE in 4, and rev-vdW-DF2 in 2 if every adsorbate crowds every other), and wrongly in 3 of the 11 that didn't. It was off by 78 K (16%; +58 K) in 18 lowest reported temperatures of growth, against 47 K for guessing, and by 267 K (50%; +255 K) in 8 of decomposition, or 126 K (24%; +37 K) with graphite, against 86 K. Temperatures outside 50 to 650 °C count as those ends, and without graphite 9 of the 15 precursors didn't decompose below 650 °C. Most of the processes that grew the metal burn the ligands of Ru, Rh or Ir, and none confirms the model's growth from a chloride, or of a silicide or an aluminide. The model also missed our pass mark on published processes for Co, Cu, Ni, Pt, W and four nitrides, with no silicide or aluminide among them. They were listed beforehand, but the model was then changed after runs on closely related cycles, and a few weren't calculated. In rev-vdW-DF2 it grew the metal in 13 of 15 that did (7 if every adsorbate crowds every other, and 4 in RPBE), though two of those were only a Cu precursor's own decomposition. The count stayed at 13 until more of nitrogen's steps were added, which made it 14, but that came after these results had been seen, so the gain is no test. It grew the metal in just 2 of 12 more that had been set aside as poorer tests. It grew a conducting nitride in 2 of 10 that did, and only from 450 °C. Of 28 that gave an oxide, another nitride or nothing, it wrongly grew the conductor in 11 (4 with that crowding), and nothing in 14. With O₂ or O₃ as the only co-reactant, all 12 processes of Co, Cu, Ni and W really gave oxides, but it gave the metal in 7. It was off by a mean 122 K (23% of the absolute temperature; +89 K with its sign) in 11 lowest reported temperatures of growth, most of all on the nitrides, against 79 K for guessing their median. In 11 temperatures of decomposition, many only bounds and none on Cu or Ni, it was off by 264 K (51%; +264 K), or 135 K (26%; +84 K) with graphite, against 66 K. Those figures count as 650 °C the 2 that didn't grow below that, and the 7 that didn't decompose (1 with graphite)."], "members": [{"member": "Ir(100)", "note": "Perhaps lower in rev-vdW-DF2, r²SCAN+rVV10, optB88-vdW and RPBE. As the precursor lands, a ligand already lets go of much of its hold on the metal, so its binding includes that, and its first barriers aren't those of the whole molecule. Whether a search finds such a form is partly chance, and can make similar precursors' binding differ by over 2 eV. The precursor's carbon has no sink in the model's main runs, so any that stays shuts the face, and limits the growth by assumption. A lack of deposition by the precursor alone, or a window's upper end, is therefore no sign that it's stable. In the other limit, if its carbon can also become graphite with no barrier, which may be too easy, the precursor alone first goes on depositing at 325 °C in rev-vdW-DF2.", "rev-vdW-DF2": 323.0, "r²SCAN+rVV10": 323.0, "optB88-vdW": 323.0, "RPBE": 323.0}, {"member": "Ir(111)", "note": "None up to 923 K in RPBE. Perhaps lower in rev-vdW-DF2, r²SCAN+rVV10 and optB88-vdW. The precursor's carbon has no sink in the model's main runs, so any that stays shuts the face, and limits the growth by assumption. A lack of deposition by the precursor alone, or a window's upper end, is therefore no sign that it's stable. In the other limit, if its carbon can also become graphite with no barrier, which may be too easy, the precursor alone first goes on depositing at 425 °C in rev-vdW-DF2.", "rev-vdW-DF2": 323.0, "r²SCAN+rVV10": 323.0, "optB88-vdW": 323.0}, {"member": "Ir(211)", "note": "Perhaps lower in rev-vdW-DF2, r²SCAN+rVV10, optB88-vdW and RPBE. At 575 °C in r²SCAN+rVV10 the deposit rises in step with the precursor's dose, though the precursor alone deposits almost nothing. That run has only the shared steps, and may crowd the precursor's own O, N or Si differently, so either result may be false. In the model all sites are alike, and each fragment and top has the best place that was found, so on this face every site can act as the step's edge, and the terraces have no paths of their own. As the precursor lands, a ligand already lets go of much of its hold on the metal, so its binding includes that, and its first barriers aren't those of the whole molecule. Whether a search finds such a form is partly chance, and can make similar precursors' binding differ by over 2 eV. The precursor's carbon has no sink in the model's main runs, so any that stays shuts the face, and limits the growth by assumption. A lack of deposition by the precursor alone, or a window's upper end, is therefore no sign that it's stable. In the other limit, if its carbon can also become graphite with no barrier, which may be too easy, the precursor alone first goes on depositing at 75 °C in rev-vdW-DF2.", "rev-vdW-DF2": 323.0, "r²SCAN+rVV10": 323.0, "optB88-vdW": 323.0, "RPBE": 323.0}], "agreement": {"margin": 25.0, "all methods but RPBE": {"on_each_member's_sign": {"agree": 3, "disagree": 0}, "on_each_pair's_order": {"agree": 0, "disagree": 0, "too_close_to_tell": 3}}, "all methods": {"on_each_member's_sign": {"agree": 3, "disagree": 0}, "on_each_pair's_order": {"agree": 0, "disagree": 0, "too_close_to_tell": 3}}, "r²SCAN+rVV10 against rev-vdW-DF2": {"on_each_member's_sign": {"agree": 3, "disagree": 0}, "on_each_pair's_order": {"agree": 0, "disagree": 0, "too_close_to_tell": 3}, "mean_difference": 0.0, "mean_absolute_difference_as_percent_of_the_mean_size": 0.0, "mean_absolute_difference_in_changes_between_members_as_percent_of_their_mean_size": null}, "optB88-vdW against rev-vdW-DF2": {"on_each_member's_sign": {"agree": 3, "disagree": 0}, "on_each_pair's_order": {"agree": 0, "disagree": 0, "too_close_to_tell": 3}, "mean_difference": 0.0, "mean_absolute_difference_as_percent_of_the_mean_size": 0.0, "mean_absolute_difference_in_changes_between_members_as_percent_of_their_mean_size": null}, "RPBE against rev-vdW-DF2": {"on_each_member's_sign": {"agree": 2, "disagree": 0}, "on_each_pair's_order": {"agree": 0, "disagree": 0, "too_close_to_tell": 1}, "mean_difference": 0.0, "mean_absolute_difference_as_percent_of_the_mean_size": 0.0, "mean_absolute_difference_in_changes_between_members_as_percent_of_their_mean_size": null}}}, {"quantity": "the lowest temperature at which the precursor by itself goes on depositing if its carbon can also become graphite with no barrier, in K", "methods_and_checks": ["Our own mean-field simulations of thermal ALD on one face of the film, every 25 °C from 50 to 650 °C, with rate constants from plane-wave DFT: rev-vdW-DF2's structures and vibrations, and each functional's single points. The model has only the film's own surface and buries free carbon only where a quantity says so, so it can miss the decomposition that ends a real window. It assumes that by-products never return, so that an uphill cycle can run, that a dose of Si or B limits itself, and that just one layer of a compound film can react in a cycle, and mixes freely. It also assumes that H and a co-reactant's own species don't crowd the precursor's, though in DFT's layers they do. Many windows rest on that, so a note gives rev-vdW-DF2's value with shared crowding where it differs. Each cycle has its own list of steps, whose choice can change a carbon-bearing precursor's growth hundreds of times, and decide whether there is any. A full layer can jam, since a step's products need their whole size in it, which can give a false lack of growth. Growth counts as the film's where it's near its composition, the precursor doesn't go on depositing with its residues, and no one foreign solid stays favoured, with over one atom a nm² of its foreign elements on the face, through all the doses (in unlimited growth, the precursor's) of the last cycle, or of most of the last ones where they swing. One usually is after some dose, so a real film may be impure. Growth doesn't count as self-limited where a longer dose of the precursor, or of a co-reactant with Al or Zn, was found to raise the deposit steeply, to several layers. All four functionals put every checked deposition from a halide, a carbonyl or RuO4 too far uphill, by about half of its enthalpy's mean size, so a lack of growth, or etching, may be false even where they agree. This model missed our pass mark against published processes (70% of each outcome right, and temperatures within 50 K, better than guessing their median and 75% in order). So did an earlier version, whose cases guided its changes. It ran at its own doses, on flat faces, and is fitted to no case, but wasn't built blind to any. Growth counted, self-limited or not, at any temperature that the paper tried, unless one foreign solid stayed favoured. The figures are rev-vdW-DF2's. Its new cases are too few for a pass. Of 6 processes that grew the metal, it grew it in 3, but all of those are just old cases with one more dose. In 6 that grew an oxide or a nitride, it grew no metal, but nothing else either. For 7 precursors, its temperatures of decomposition were a mean 219 K from the published ones (42% of the absolute temperature; +162 K with its sign), or 120 K (23%; +40 K) if their carbon can become graphite, against 85 K for guessing their median. Many of the published ones are only upper bounds, and one is disputed. On the old cases, which are no test of the changes, it grew the metal in 19 of the 24 that did (RPBE in 4, and rev-vdW-DF2 in 2 if every adsorbate crowds every other), and wrongly in 3 of the 11 that didn't. It was off by 78 K (16%; +58 K) in 18 lowest reported temperatures of growth, against 47 K for guessing, and by 267 K (50%; +255 K) in 8 of decomposition, or 126 K (24%; +37 K) with graphite, against 86 K. Temperatures outside 50 to 650 °C count as those ends, and without graphite 9 of the 15 precursors didn't decompose below 650 °C. Most of the processes that grew the metal burn the ligands of Ru, Rh or Ir, and none confirms the model's growth from a chloride, or of a silicide or an aluminide. The model also missed our pass mark on published processes for Co, Cu, Ni, Pt, W and four nitrides, with no silicide or aluminide among them. They were listed beforehand, but the model was then changed after runs on closely related cycles, and a few weren't calculated. In rev-vdW-DF2 it grew the metal in 13 of 15 that did (7 if every adsorbate crowds every other, and 4 in RPBE), though two of those were only a Cu precursor's own decomposition. The count stayed at 13 until more of nitrogen's steps were added, which made it 14, but that came after these results had been seen, so the gain is no test. It grew the metal in just 2 of 12 more that had been set aside as poorer tests. It grew a conducting nitride in 2 of 10 that did, and only from 450 °C. Of 28 that gave an oxide, another nitride or nothing, it wrongly grew the conductor in 11 (4 with that crowding), and nothing in 14. With O₂ or O₃ as the only co-reactant, all 12 processes of Co, Cu, Ni and W really gave oxides, but it gave the metal in 7. It was off by a mean 122 K (23% of the absolute temperature; +89 K with its sign) in 11 lowest reported temperatures of growth, most of all on the nitrides, against 79 K for guessing their median. In 11 temperatures of decomposition, many only bounds and none on Cu or Ni, it was off by 264 K (51%; +264 K), or 135 K (26%; +84 K) with graphite, against 66 K. Those figures count as 650 °C the 2 that didn't grow below that, and the 7 that didn't decompose (1 with graphite)."], "members": [{"member": "Ir(100)", "note": "With shared crowding, 573 K. As the precursor lands, a ligand already lets go of much of its hold on the metal, so its binding includes that, and its first barriers aren't those of the whole molecule. Whether a search finds such a form is partly chance, and can make similar precursors' binding differ by over 2 eV. The precursor's carbon has no sink in the model's main runs, so any that stays shuts the face, and limits the growth by assumption. A lack of deposition by the precursor alone, or a window's upper end, is therefore no sign that it's stable. In the other limit, if its carbon can also become graphite with no barrier, which may be too easy, the precursor alone first goes on depositing at 325 °C in rev-vdW-DF2.", "optB88-vdW": 573.0, "RPBE": 548.0}, {"member": "Ir(111)", "note": "No temperature can be given in RPBE. With shared crowding, 673 K. The precursor's carbon has no sink in the model's main runs, so any that stays shuts the face, and limits the growth by assumption. A lack of deposition by the precursor alone, or a window's upper end, is therefore no sign that it's stable. In the other limit, if its carbon can also become graphite with no barrier, which may be too easy, the precursor alone first goes on depositing at 425 °C in rev-vdW-DF2.", "rev-vdW-DF2": 698.0, "r²SCAN+rVV10": 748.0, "optB88-vdW": 673.0}, {"member": "Ir(211)", "note": "At 575 °C in r²SCAN+rVV10 the deposit rises in step with the precursor's dose, though the precursor alone deposits almost nothing. That run has only the shared steps, and may crowd the precursor's own O, N or Si differently, so either result may be false. In the model all sites are alike, and each fragment and top has the best place that was found, so on this face every site can act as the step's edge, and the terraces have no paths of their own. As the precursor lands, a ligand already lets go of much of its hold on the metal, so its binding includes that, and its first barriers aren't those of the whole molecule. Whether a search finds such a form is partly chance, and can make similar precursors' binding differ by over 2 eV. The precursor's carbon has no sink in the model's main runs, so any that stays shuts the face, and limits the growth by assumption. A lack of deposition by the precursor alone, or a window's upper end, is therefore no sign that it's stable. In the other limit, if its carbon can also become graphite with no barrier, which may be too easy, the precursor alone first goes on depositing at 75 °C in rev-vdW-DF2.", "rev-vdW-DF2": 348.0, "r²SCAN+rVV10": 373.0, "optB88-vdW": 348.0}]}, {"quantity": "the width of the film's window of self-limited growth up to 400 °C, in K (25 for each temperature in it)", "methods_and_checks": ["Our own mean-field simulations of thermal ALD on one face of the film, every 25 °C from 50 to 650 °C, with rate constants from plane-wave DFT: rev-vdW-DF2's structures and vibrations, and each functional's single points. The model has only the film's own surface and buries free carbon only where a quantity says so, so it can miss the decomposition that ends a real window. It assumes that by-products never return, so that an uphill cycle can run, that a dose of Si or B limits itself, and that just one layer of a compound film can react in a cycle, and mixes freely. It also assumes that H and a co-reactant's own species don't crowd the precursor's, though in DFT's layers they do. Many windows rest on that, so a note gives rev-vdW-DF2's value with shared crowding where it differs. Each cycle has its own list of steps, whose choice can change a carbon-bearing precursor's growth hundreds of times, and decide whether there is any. A full layer can jam, since a step's products need their whole size in it, which can give a false lack of growth. Growth counts as the film's where it's near its composition, the precursor doesn't go on depositing with its residues, and no one foreign solid stays favoured, with over one atom a nm² of its foreign elements on the face, through all the doses (in unlimited growth, the precursor's) of the last cycle, or of most of the last ones where they swing. One usually is after some dose, so a real film may be impure. Growth doesn't count as self-limited where a longer dose of the precursor, or of a co-reactant with Al or Zn, was found to raise the deposit steeply, to several layers. All four functionals put every checked deposition from a halide, a carbonyl or RuO4 too far uphill, by about half of its enthalpy's mean size, so a lack of growth, or etching, may be false even where they agree. This model missed our pass mark against published processes (70% of each outcome right, and temperatures within 50 K, better than guessing their median and 75% in order). So did an earlier version, whose cases guided its changes. It ran at its own doses, on flat faces, and is fitted to no case, but wasn't built blind to any. Growth counted, self-limited or not, at any temperature that the paper tried, unless one foreign solid stayed favoured. The figures are rev-vdW-DF2's. Its new cases are too few for a pass. Of 6 processes that grew the metal, it grew it in 3, but all of those are just old cases with one more dose. In 6 that grew an oxide or a nitride, it grew no metal, but nothing else either. For 7 precursors, its temperatures of decomposition were a mean 219 K from the published ones (42% of the absolute temperature; +162 K with its sign), or 120 K (23%; +40 K) if their carbon can become graphite, against 85 K for guessing their median. Many of the published ones are only upper bounds, and one is disputed. On the old cases, which are no test of the changes, it grew the metal in 19 of the 24 that did (RPBE in 4, and rev-vdW-DF2 in 2 if every adsorbate crowds every other), and wrongly in 3 of the 11 that didn't. It was off by 78 K (16%; +58 K) in 18 lowest reported temperatures of growth, against 47 K for guessing, and by 267 K (50%; +255 K) in 8 of decomposition, or 126 K (24%; +37 K) with graphite, against 86 K. Temperatures outside 50 to 650 °C count as those ends, and without graphite 9 of the 15 precursors didn't decompose below 650 °C. Most of the processes that grew the metal burn the ligands of Ru, Rh or Ir, and none confirms the model's growth from a chloride, or of a silicide or an aluminide. The model also missed our pass mark on published processes for Co, Cu, Ni, Pt, W and four nitrides, with no silicide or aluminide among them. They were listed beforehand, but the model was then changed after runs on closely related cycles, and a few weren't calculated. In rev-vdW-DF2 it grew the metal in 13 of 15 that did (7 if every adsorbate crowds every other, and 4 in RPBE), though two of those were only a Cu precursor's own decomposition. The count stayed at 13 until more of nitrogen's steps were added, which made it 14, but that came after these results had been seen, so the gain is no test. It grew the metal in just 2 of 12 more that had been set aside as poorer tests. It grew a conducting nitride in 2 of 10 that did, and only from 450 °C. Of 28 that gave an oxide, another nitride or nothing, it wrongly grew the conductor in 11 (4 with that crowding), and nothing in 14. With O₂ or O₃ as the only co-reactant, all 12 processes of Co, Cu, Ni and W really gave oxides, but it gave the metal in 7. It was off by a mean 122 K (23% of the absolute temperature; +89 K with its sign) in 11 lowest reported temperatures of growth, most of all on the nitrides, against 79 K for guessing their median. In 11 temperatures of decomposition, many only bounds and none on Cu or Ni, it was off by 264 K (51%; +264 K), or 135 K (26%; +84 K) with graphite, against 66 K. Those figures count as 650 °C the 2 that didn't grow below that, and the 7 that didn't decompose (1 with graphite)."], "members": [{"member": "Ir(100)", "note": "With shared crowding, 0 K. The precursor's own deposition leaves 0 K of rev-vdW-DF2's window if its carbon can also become graphite with no barrier. At 400 °C rev-vdW-DF2 favours solid C after Ir(MeCp)(chd), by 0.93 eV an atom. The model keeps such atoms on top, for another dose to remove, so a real film may be less pure, or that solid. As the precursor lands, a ligand already lets go of much of its hold on the metal, so its binding includes that, and its first barriers aren't those of the whole molecule. Whether a search finds such a form is partly chance, and can make similar precursors' binding differ by over 2 eV. The precursor's carbon has no sink in the model's main runs, so any that stays shuts the face, and limits the growth by assumption. A lack of deposition by the precursor alone, or a window's upper end, is therefore no sign that it's stable. In the other limit, if its carbon can also become graphite with no barrier, which may be too easy, the precursor alone first goes on depositing at 325 °C in rev-vdW-DF2. At 350 to 375 °C in rev-vdW-DF2 the cycles don't settle, but swing, and their mean is given. Such swings need the model's uniform layer, and may not be real.", "rev-vdW-DF2": 50.0, "r²SCAN+rVV10": 25.0, "optB88-vdW": 50.0, "RPBE": 0.0}, {"member": "Ir(111)", "note": "With shared crowding, 0 K. At 400 °C rev-vdW-DF2 favours solid C after Ir(MeCp)(chd), by 0.67 eV an atom. The model keeps such atoms on top, for another dose to remove, so a real film may be less pure, or that solid. The precursor's carbon has no sink in the model's main runs, so any that stays shuts the face, and limits the growth by assumption. A lack of deposition by the precursor alone, or a window's upper end, is therefore no sign that it's stable. In the other limit, if its carbon can also become graphite with no barrier, which may be too easy, the precursor alone first goes on depositing at 425 °C in rev-vdW-DF2.", "rev-vdW-DF2": 25.0, "r²SCAN+rVV10": 25.0, "optB88-vdW": 25.0, "RPBE": 0.0}, {"member": "Ir(211)", "note": "With shared crowding, 0 K. The precursor's own deposition leaves 25 K of rev-vdW-DF2's window if its carbon can also become graphite with no barrier. At 375 °C rev-vdW-DF2 favours solid C after Ir(MeCp)(chd), by 0.78 eV an atom. The model keeps such atoms on top, for another dose to remove, so a real film may be less pure, or that solid. At 575 °C in r²SCAN+rVV10 the deposit rises in step with the precursor's dose, though the precursor alone deposits almost nothing. That run has only the shared steps, and may crowd the precursor's own O, N or Si differently, so either result may be false. In the model all sites are alike, and each fragment and top has the best place that was found, so on this face every site can act as the step's edge, and the terraces have no paths of their own. As the precursor lands, a ligand already lets go of much of its hold on the metal, so its binding includes that, and its first barriers aren't those of the whole molecule. Whether a search finds such a form is partly chance, and can make similar precursors' binding differ by over 2 eV. The precursor's carbon has no sink in the model's main runs, so any that stays shuts the face, and limits the growth by assumption. A lack of deposition by the precursor alone, or a window's upper end, is therefore no sign that it's stable. In the other limit, if its carbon can also become graphite with no barrier, which may be too easy, the precursor alone first goes on depositing at 75 °C in rev-vdW-DF2. Only thresholds tell the two apart, so it may still rise in step with the dose.", "optB88-vdW": 0.0}]}]}